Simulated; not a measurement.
{"series": "Single impacts of Ar at 35 eV on Si(100)-(2×1), with one Br on each dimer atom, along the normal", "what_changes": "the aim", "about": "These values are gathered from the members' own records, and the series may have further members that aren't given here. A pair of members is compared in the methods that have both. The methods disagree on it if two put it in opposite orders, each by more than any stated margin, and it's otherwise too close to tell if one is within that margin. Signs are counted likewise. A percentage is null where the mean size is within the margin. Agreement between methods doesn't show that they're right.", "quantities": [{"quantity": "the share of its energy that the projectile takes away, in %", "methods_and_checks": ["Each value is from one trajectory of a neutral atom into a slab at rest, by Born–Oppenheimer dynamics in VASP in the functional that is named. It hasn't been checked against measurements. The periodic cells are small, which can change what leaves and the damage. Such cells were tested against much larger ones with Ar, on a learned potential. Where either cell lost an atom off its top, both lost as many in about 70%. The counts of broken bonds differed by 28% of their mean. Bonds are judged by distance."], "members": [{"member": "a point 0.1 Å from the highest Si atom", "note": "In r²SCAN: The Ar is reflected, and keeps 4.79 eV (13.7% of its energy). Nothing else leaves within 536 fs. Once relaxed, atoms of the slab that have moved by over 1 Å: 1 Si and 2 Br (the deepest began level with the host's top), of which 1 took a like atom's place. The furthest move is 3.76 Å. Bonds between its remaining atoms that are broken: 2 Si–Br and 1 Si–Si. New ones: 3 Si–Br (2.23 to 2.41 Å). Its own record lists a doubt.", "r²SCAN": 13.7}, {"member": "a point 0.1 Å from the highest atom, which is Br", "note": "In r²SCAN: The Ar is reflected, and keeps 6.12 eV (17.5% of its energy). Nothing else leaves within 698 fs. Once relaxed, atoms of the slab that have moved by over 1 Å: 1 Si and 1 Br (the deepest began level with the host's top). The furthest move is 2.21 Å. Bonds between its remaining atoms that are broken: 1 Si–Si and 1 Si–Br. New ones: 1 Si–Si and 1 Si–Br (2.23 to 2.41 Å).", "r²SCAN": 17.5}, {"member": "a point 0.1 Å from the middle of the widest gap between the top atoms", "note": "In r²SCAN: The Ar hasn't left by the end, when it's 3.1 Å beneath the host's top, with 0.0 eV of kinetic energy. Knocked out through the back: Si. The impact reaches the slab's back, so the slab wasn't relaxed. Its own record lists a doubt.", "r²SCAN": 0.0}, {"member": "point 1 of an evenly scattered sequence", "note": "In r²SCAN: The Ar is reflected, and keeps 3.70 eV (10.6% of its energy). Nothing else leaves within 535 fs. Once relaxed, atoms of the slab that have moved by over 1 Å: 4 Br (the deepest began 2.1 Å above the host's top), of which 1 took a like atom's place. The furthest move is 4.85 Å. Bonds between its remaining atoms that are broken: 3 Si–Br and 1 Si–Si. New ones: 4 Si–Br (2.22 to 2.41 Å). Its own record lists a doubt.", "r²SCAN": 10.6}]}, {"quantity": "the projectile's greatest depth beneath the host's highest atom, in Å", "methods_and_checks": ["Each value is from one trajectory of a neutral atom into a slab at rest, by Born–Oppenheimer dynamics in VASP in the functional that is named. It hasn't been checked against measurements."], "members": [{"member": "a point 0.1 Å from the highest Si atom", "note": "Its own record lists a doubt.", "r²SCAN": -2.85}, {"member": "a point 0.1 Å from the highest atom, which is Br", "r²SCAN": -3.36}, {"member": "a point 0.1 Å from the middle of the widest gap between the top atoms", "note": "Its own record lists a doubt.", "r²SCAN": 4.21}, {"member": "point 1 of an evenly scattered sequence", "note": "Its own record lists a doubt.", "r²SCAN": -1.22}]}, {"quantity": "the greatest kinetic energy of any of the slab's atoms, in eV", "methods_and_checks": ["Each value is from one trajectory of a neutral atom into a slab at rest, by Born–Oppenheimer dynamics in VASP in the functional that is named. It hasn't been checked against measurements."], "members": [{"member": "a point 0.1 Å from the highest Si atom", "note": "Its own record lists a doubt.", "r²SCAN": 17.97}, {"member": "a point 0.1 Å from the highest atom, which is Br", "r²SCAN": 22.33}, {"member": "a point 0.1 Å from the middle of the widest gap between the top atoms", "note": "Its own record lists a doubt.", "r²SCAN": 21.79}, {"member": "point 1 of an evenly scattered sequence", "note": "Its own record lists a doubt.", "r²SCAN": 14.63}]}, {"quantity": "the potential energy at the step with the greatest force on the projectile, in eV", "methods_and_checks": ["Single points in VASP on structures from one r²SCAN trajectory for each member, counted from the slab at rest and the projectile far away. All the methods share those structures, and what an impact leaves is partly chance, so their agreement doesn't make a jump between members a trend. No such energy has been checked against a measurement."], "members": [{"member": "a point 0.1 Å from the highest Si atom", "note": "Its own record lists a doubt.", "r²SCAN": 19.35, "r²SCAN+rVV10": 19.2, "PBEsol": 18.27, "RPBE": 19.45}, {"member": "a point 0.1 Å from the highest atom, which is Br", "r²SCAN": 24.53, "r²SCAN+rVV10": 24.41, "PBEsol": 23.51, "RPBE": 24.63}, {"member": "a point 0.1 Å from the middle of the widest gap between the top atoms", "note": "Its own record lists a doubt.", "r²SCAN": 18.07, "r²SCAN+rVV10": 17.88, "PBEsol": 17.13, "RPBE": 18.64}, {"member": "point 1 of an evenly scattered sequence", "note": "Its own record lists a doubt.", "r²SCAN": 17.23, "r²SCAN+rVV10": 17.08, "PBEsol": 16.19, "RPBE": 17.34, "HSE06": 17.37}], "agreement": {"margin": 0.2, "all methods": {"on_each_member's_sign": {"agree": 4, "disagree": 0}, "on_each_pair's_order": {"agree": 6, "disagree": 0}}, "r²SCAN+rVV10 against r²SCAN": {"on_each_member's_sign": {"agree": 4, "disagree": 0}, "on_each_pair's_order": {"agree": 6, "disagree": 0}, "mean_difference": -0.153, "mean_absolute_difference_as_percent_of_the_mean_size": 0.8, "mean_absolute_difference_in_changes_between_members_as_percent_of_their_mean_size": 0.9}, "PBEsol against r²SCAN": {"on_each_member's_sign": {"agree": 4, "disagree": 0}, "on_each_pair's_order": {"agree": 6, "disagree": 0}, "mean_difference": -1.02, "mean_absolute_difference_as_percent_of_the_mean_size": 5.2, "mean_absolute_difference_in_changes_between_members_as_percent_of_their_mean_size": 1.9}, "RPBE against r²SCAN": {"on_each_member's_sign": {"agree": 4, "disagree": 0}, "on_each_pair's_order": {"agree": 6, "disagree": 0}, "mean_difference": 0.22, "mean_absolute_difference_as_percent_of_the_mean_size": 1.1, "mean_absolute_difference_in_changes_between_members_as_percent_of_their_mean_size": 6.1}}}, {"quantity": "the lasting energy of the relaxed slab and of all that left it, in eV", "methods_and_checks": ["Single points in VASP on structures from one r²SCAN trajectory for each member, counted from the slab at rest and the projectile far away. All the methods share those structures, and what an impact leaves is partly chance, so their agreement doesn't make a jump between members a trend. No such energy has been checked against a measurement. The periodic cells are small, which can change what leaves and the damage. Such cells were tested against much larger ones with Ar, on a learned potential. Where either cell lost an atom off its top, both lost as many in about 70%. The counts of broken bonds differed by 28% of their mean. Bonds are judged by distance."], "members": [{"member": "a point 0.1 Å from the highest Si atom", "note": "One k-point couples the damage to its periodic images, so each method's value includes +0.20 eV, by which a shifted 2×2 mesh changes r²SCAN's on the same structures. Its own record lists a doubt.", "r²SCAN": 2.61, "r²SCAN+rVV10": 2.53, "PBEsol": 2.17, "RPBE": 2.75}, {"member": "a point 0.1 Å from the highest atom, which is Br", "note": "One k-point couples the damage to its periodic images, so each method's value includes +0.20 eV, by which a shifted 2×2 mesh changes r²SCAN's on the same structures.", "r²SCAN": 1.66, "r²SCAN+rVV10": 1.6, "PBEsol": 1.35, "RPBE": 1.81}, {"member": "a point 0.1 Å from the middle of the widest gap between the top atoms", "note": "The impact reaches the slab's back, so the slab wasn't relaxed. Its own record lists a doubt."}, {"member": "point 1 of an evenly scattered sequence", "note": "One k-point couples the damage to its periodic images, so each method's value includes +0.28 eV, by which a shifted 2×2 mesh changes r²SCAN's on the same structures. Its own record lists a doubt.", "r²SCAN": 6.28, "r²SCAN+rVV10": 6.14, "PBEsol": 5.48, "RPBE": 6.61}], "agreement": {"margin": 0.3, "all methods": {"on_each_member's_sign": {"agree": 3, "disagree": 0}, "on_each_pair's_order": {"agree": 3, "disagree": 0}}, "r²SCAN+rVV10 against r²SCAN": {"on_each_member's_sign": {"agree": 3, "disagree": 0}, "on_each_pair's_order": {"agree": 3, "disagree": 0}, "mean_difference": -0.0933, "mean_absolute_difference_as_percent_of_the_mean_size": 2.7, "mean_absolute_difference_in_changes_between_members_as_percent_of_their_mean_size": 1.7}, "PBEsol against r²SCAN": {"on_each_member's_sign": {"agree": 3, "disagree": 0}, "on_each_pair's_order": {"agree": 3, "disagree": 0}, "mean_difference": -0.517, "mean_absolute_difference_as_percent_of_the_mean_size": 14.7, "mean_absolute_difference_in_changes_between_members_as_percent_of_their_mean_size": 10.6}, "RPBE against r²SCAN": {"on_each_member's_sign": {"agree": 3, "disagree": 0}, "on_each_pair's_order": {"agree": 3, "disagree": 0}, "mean_difference": 0.207, "mean_absolute_difference_as_percent_of_the_mean_size": 5.9, "mean_absolute_difference_in_changes_between_members_as_percent_of_their_mean_size": 4.1}}}]}